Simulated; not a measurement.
{"formula": "Pd14CuSi", "space_group": "Amm2", "property": "plasma frequency and Fermi velocity", "method": {"name": "r²SCAN", "program": "The DFT code and BoltzTraP2 26.3.1", "known_error": "In our tests on 28 metals, its plasma frequencies missed the measured ones by 13% in the median and were mostly too high, most of all in the magnets Fe and FeSn, at 1.7 and 2.6 times the measured."}, "notes": ["BoltzTraP2 interpolated the bands from 7568 irreducible k-points. The sums over the Fermi surface are at 300 K, without spin–orbit coupling. The plasma frequency is Drude's, unscreened. All electrons are taken to have one mean free path λ, which isn't calculated. Correlations that make electrons heavier are left out."], "caution": "The crystal's structure or ground state is in some doubt; see the notes after the results.", "values": {"plasma_frequency_eV": 3.38, "rms_fermi_velocity_1e5_m_per_s": 2.37, "resistivity_times_mean_free_path_1e-16_ohm_m2": 11.7, "lowest_plasma_frequency_eV": 2.53, "highest_plasma_frequency_eV": 3.81, "resistivity_times_mean_free_path_along_best_axis_1e-16_ohm_m2": 9.73, "resistivity_times_mean_free_path_along_worst_axis_1e-16_ohm_m2": 18.6}, "structure": {"cell": {"a": 8.867, "b": 5.728, "c": 9.226}, "sites": [["Pd", "2a", 0, 0, 0], ["Pd", "2a", 0, 0, 0.4947], ["Pd", "4c", 0.2458, 0, 0.6768], ["Pd", "4c", 0.2473, 0, 0.1875], ["Pd", "4d", 0, 0.2522, 0.2514], ["Pd", "4e", 0.5, 0.2487, 0.6495], ["Pd", "8f", 0.2751, 0.2618, 0.4306], ["Cu", "2b", 0.5, 0, 0.3896], ["Si", "2b", 0.5, 0, 0.8673]], "relaxed_in": "r²SCAN", "starting_structure": "a guess, made by putting other elements into a known structure and scaling its cell"}, "ground_state": {"method": "r²SCAN", "program": "dft", "energy_above_hull_meV_per_atom": 55, "magnetic_order": "none"}, "notes_on_the_results": {"notes": ["The plasma frequency is 3.81 eV along b, 3.66 along c and 2.53 along a, with a root mean square of 3.38. On their own k-mesh, these sums have 1.15 states per eV and atom at the Fermi level.", "The resistivity times λ is 9.73 × 10⁻¹⁶ Ω m² along b, 10.0 along c and 18.6 along a, with a harmonic mean of 11.7.", "The remaining notes are on the crystal's structure and ground state.", "The crystal's relaxation moved far from the starting structure."]}, "run_times": {"this_property": ["r²SCAN single point with band energies, 30 runs (16 atoms, 180 k-points): from 41 s (bands at 80 k-points) to 2.8 min (bands at 540 k-points) on 16 vCPUs, summing to 54 min.", "BoltzTraP2, band interpolation and Boltzmann transport, 5 runs (16 atoms, 20 bands): from 6 s (80 irreducible k-points) to 51 s (2,802 irreducible k-points) on 4 vCPUs (AMD EPYC), summing to 86 s.", "BoltzTraP2, band interpolation and Boltzmann transport (16 atoms, 20 bands, 7,568 irreducible k-points): 3.2 min on 32 vCPUs (Intel Xeon).", "Together these used 16 vCPU-hours."]}}